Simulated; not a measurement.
{"property": "local vibrational modes of a defect", "host": "crystalline InGaZnO₄, with Ga and Zn ordered in rows", "formula": "InGaZnO4", "defect": "N on a site of O paired with N on a site of O", "symbol": "N_O–N_O", "charge": "+2", "space_group_of_the_host": "P2/m", "series": ["Local modes of N on a site of O paired with another defect, in crystalline InGaZnO₄, with Ga and Zn ordered in rows", "Local modes of N_O–N_O in crystalline InGaZnO₄, with Ga and Zn ordered in rows, by charge", "Local modes of N_O–N_O(+2) across hosts"], "method": "Every value is calculated by DFT, and not measured, in the plane-wave PAW program VASP 6.6.1, and is in the meta-GGA r²SCAN unless it's under another method's name. The cell has 84 sites, on the lattice of r²SCAN in our DFT code, with one mean-value k-point, a cutoff of 500 eV and the PAW files Ga_d_GW, In_d, N_GW_new, O_GW_new and Zn_GW. Its charge has a uniform background, and its forces no correction for that. Each run began with a rough one in PBEsol, from neutral atoms, whose mismatch in charge can set off a BRMIX warning there. The form and spin that it starts from were the lowest at this charge in HSE06, in a search of many sites, shapes and spins in our DFT code, on an earlier build, in which this charge is stable for some Fermi levels. That leaves out states whose carrier spreads into the host's bands. Such a search misses a lower form in about 4% of cases. r²SCAN relaxed that start, and moved each light atom (N#2 and N#1) by ±0.02 Å along three axes. The other force constants began as the perfect supercell's in r²SCAN, with guessed springs for new bonds. Those that a local mode needs were then calculated, by further moves along it, until at least 95% of it lay along calculated moves. That analysis is by our own code. To compare methods, the screened hybrid HSE06 and the GGAs PBEsol and RPBE were each set to relax the defect in that cell, and to move it there along the highest of those modes, up to three (only the highest of a degenerate set), allowing for a small change in their shape. All keep that one lattice. Each method's own would change its values. There is no dispersion term, spin–orbit coupling, temperature or zero-point expansion of the lattice.", "lab_check": "For modes of heavier atoms, r²SCAN passed a check against 45 measured lines in semiconductors, with none in an oxide. It found no mode for one. Its harmonic values of the rest were 2.0% off on average and 9% at worst, and its changes between defects in one host were 8% off, with the right sign in 269 of the 270 that were over 3%. HSE06 was about 2% off, and PBEsol and RPBE 3 to 4% too low. Over both H and heavier atoms, 45 isotope shifts were 4.6% off. Most of the measured lines were read in abstracts, reviews and tables, and no mode in a gap of the host's bands was among them.", "known_error": "In 95 defects in oxides, nitrides and other crystals with wide gaps, a cell of about twice this size changed local modes by 0.5% on average and 2.6% at most, but for one that relaxed otherwise. A 2×2×2 k-mesh changed those of about 120 defects by 0.2% on average and 3% at most. Harder PAW files at 950 eV changed 115 defects' modes by 0.5% on average and 7% at most. Moving every atom changed three defects' by at most 0.2%. A mode near a band's edge can count as local in one cell and not in another, and one can be missed if it's weakly localised, above all in a gap, or if it lies mostly on a displaced neighbour. Under 1,000 cm⁻¹ HSE06's values, which come from its forces, are now and then rough. ", "definitions": "A local mode here lies outside the perfect crystal's phonon bands (over 1% above their top, or in a gap and 2.5% clear of them), and has at least 30% of its kinetic energy on the light atoms and their neighbours. The defect's other atoms may have modes of their own, which are given apart, and only where they were calculated and lie over 2% above the bands. The point group is that of the atoms within about 3 Å of the defect, to 0.05 Å. Modes that it makes degenerate are given as one, at their mean, since the cell's shape and its k-points can split them, and can lower the point group too. Wavenumbers are harmonic unless they're called anharmonic, and are for each element's commonest isotope. Whether a mode shows in infrared absorption or Raman scattering isn't calculated. A light atom's force constants and own wavenumbers are with every other atom held, along its three principal axes, and aren't lines of a spectrum. Its quartiles are those of the wavenumbers among which its kinetic energy along that axis is shared once all atoms move. Inside the host's bands these are rough, since they rest mostly on the perfect crystal's force constants, and are no sharp lines. A small v is a vacancy.", "notes": ["In the search another spin lay within about 0.1 eV, so its spin is undecided."], "structure_in_r²SCAN": {"shape": "One N lies between the sites, with 1 N at 1.29 Å, 1 Zn at 2.00 Å and 1 In at 2.23 Å. One N lies 0.65 Å from a 4-fold site of O, with 1 N at 1.29 Å, 1 Ga at 2.02 Å and 2 Zn at 2.08 to 2.13 Å. A 4-fold site of O is empty, 1.19 Å from the N and 2.46 Å from the N. Those two atoms are 1.29 Å apart.", "point_group": "C1", "atoms_Å": {"N#1": "0.000 0.000 0.000", "N#2": "0.700 -0.410 1.008", "Zn#3": "-1.113 0.567 1.568", "Ga#4": "2.521 0.432 1.256", "Zn#5": "0.810 -2.476 1.182", "In#6": "0.974 -0.641 -1.897"}, "largest_force_left_eV/Å": 0.009}, "electrons_in_r²SCAN": {"net_spin_μB": 2, "moments_in_the_atoms'_spheres_μB": {"N#1": 0.7, "N#2": 0.5, "Ga#4": 0.06, "Zn#5": 0.05}, "least_gap_within_one_spin_at_the_k_point_eV": 1.63, "energies_of_other_net_spins_above_it_unrelaxed_eV": {"0 μB, with every electron paired (opposed spins weren't tried, and may lie lower)": 0.84, "4 μB": 2.76}}, "top_of_the_host's_phonon_bands_in_r²SCAN": "697 cm⁻¹, from the force constants of a perfect cell of 168 sites. Those lack the long-range field of the longest longitudinal optical waves, which may lie higher, or in a gap. Without that field a gap among the optical bands can also close, and a mode in it then isn't listed.", "local_modes": [{"r²SCAN_wavenumber_cm⁻¹": 1348, "degeneracy": 1, "lies": "93% above the host's phonon bands", "motion": "It mainly stretches N#1–N#2.", "shares_of_its_kinetic_energy": {"N#2": 0.51, "N#1": 0.49}, "moves_for_a_longest_of_1": {"N#1": "-0.49 0.28 -0.81", "N#2": "0.56 -0.31 0.77"}, "changes_of_bonds_with_those_moves": {"N#1–N#2": 1.99, "N#2–Ga#4": -0.47, "N#2–Zn#5": -0.4, "N#2–Zn#3": 0.43, "N#1–Zn#3": 0.3, "N#1–In#6": -0.4}, "isotopes_in_r²SCAN": [{"change": "¹⁵N in place of ¹⁴N at N#2 and N#1", "wavenumber_cm⁻¹": 1303, "shift_cm⁻¹": -45.5}], "by_method_cm⁻¹": {"r²SCAN": 1348, "HSE06": 1441, "PBEsol": 1341, "RPBE": 1314}, "methods'_range_as_%_of_their_mean": 9.3}], "light_atoms_in_r²SCAN": [{"atom": "N#2", "neighbours_Å": {"N#1": 1.294, "Ga#4": 2.022, "Zn#5": 2.076, "Zn#3": 2.134}, "principal_axes": [{"axis": "-0.56 0.29 -0.78", "force_constant_eV/Å²": 48.8, "own_wavenumber_cm⁻¹": 974, "quartiles_cm⁻¹": [220, 1350, 1350]}, {"axis": "0.71 0.65 -0.27", "force_constant_eV/Å²": 10.6, "own_wavenumber_cm⁻¹": 454, "quartiles_cm⁻¹": [430, 460, 480]}, {"axis": "-0.42 0.70 0.57", "force_constant_eV/Å²": 8.15, "own_wavenumber_cm⁻¹": 398, "quartiles_cm⁻¹": [380, 390, 420]}]}, {"atom": "N#1", "neighbours_Å": {"N#2": 1.294, "Zn#3": 2.004, "In#6": 2.226}, "principal_axes": [{"axis": "-0.48 0.27 -0.83", "force_constant_eV/Å²": 47.8, "own_wavenumber_cm⁻¹": 963, "quartiles_cm⁻¹": [220, 560, 1350]}, {"axis": "0.72 -0.41 -0.56", "force_constant_eV/Å²": 13.2, "own_wavenumber_cm⁻¹": 507, "quartiles_cm⁻¹": [470, 540, 560]}, {"axis": "0.49 0.87 0.00", "force_constant_eV/Å²": 3.49, "own_wavenumber_cm⁻¹": 260, "quartiles_cm⁻¹": [220, 230, 280]}]}], "bonds_by_method_Å": {"N#1–N#2": {"r²SCAN": 1.294, "HSE06": 1.281, "PBEsol": 1.294, "RPBE": 1.301}}, "host_crystal": {"primitive_cell_Å": ["6.6346 0.0248 0.0275", "-1.6479 2.8543 0.0000", "1.6985 0.9806 8.6074"], "supercell_matrices": {"84 sites": [[1, 2, -1], [0, -2, -1], [-1, 2, 0]]}}, "run_times": ["r²SCAN relaxation, force constants and local modes, in VASP, in the small cell (84 atoms): 3,437 s on 32 vCPUs (Intel Xeon).", "HSE06 relaxation and displacements, in VASP, in the small cell (84 atoms): 7,000 s on 32 vCPUs (AMD EPYC).", "PBEsol relaxation and displacements, in VASP, in the small cell (84 atoms): 1,482 s on 16 vCPUs (AMD EPYC).", "RPBE relaxation and displacements, in VASP, in the small cell (84 atoms): 2,308 s on 16 vCPUs (AMD EPYC).", "r²SCAN single point at another spin, in VASP, in the small cell, 2 runs (84 atoms): 427 to 445 s each on 16 vCPUs (AMD EPYC, Intel Xeon)."]}